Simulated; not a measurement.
{"film": "amorphous In–Ga–Zn oxide (In:Ga:Zn = 1:4:1)", "defect": "an oxygen vacancy", "series": "Oxygen vacancies in amorphous In–Ga–Zn oxide (In:Ga:Zn = 1:4:1), from site to site", "method": "Plane-wave PAW DFT in our DFT code, at the one k-point (¼, ¼, ¼) and at the film's own fixed lattice. r²SCAN found the structures, with the middle of a smooth cutoff at 330 eV in the searches and then at 540 eV. HSE06, DD-PBE0 and HISS are single points at those structures, at 510 eV. DD-PBE0 has 1/ε∞ = 0.294 of exact exchange, by the film's calculated ε∞, and HISS is a double range-separated hybrid. An even number of electrons was relaxed without spin, and then tested for a lower magnetic state in r²SCAN, but in the hybrids only at saddles with a narrow gap. \"HSE06, relaxed\" is no single point, but has each structure converged again in HSE06. At each charge DFT relaxed starting structures about the site, and for a full shell that stayed there a learned potential proposed more. The lowest form at the site was taken, which needn't be the lowest in the cell. Where hops were searched, it then settled, step by step, into any lower minimum that it reaches with its electrons kept, either over less than 0.2 eV or, if that minimum is no hop away, by a way no higher than its lowest hop. Values are for the settled form unless they say otherwise. A vacancy lies at that O site of the perfect film which is left over when all O are matched to those by the least movement, so it can move while trapped electrons stay on some of the same metals. An ionised one often settles at another site, and its main level then includes that move. Annealing, which wasn't done, would let an ionised one find lower sites and the glass close up further about it, and so raise its levels. A hop moves an O or H by over 1.5 Å to another site, or changes what an H is bonded to. It keeps any trapped electrons at every minimum and saddle on its way, and in r²SCAN has a barrier back of at least 0.15 eV. Its barrier is r²SCAN's highest saddle over the start, with no zero-point energy or correction for images. Where it has several, those within 0.1 eV of that one were tested too, and some lower ones, as where its prefactor is large. Its rate adds the waiting time over any of them that lengthens the wait by a quarter or more in some method. An untested one may still be the slowest. A rate is along that one way, and counts no time in any minimum but the start. A hop's end may fall further. A single hop may be undone, so these aren't the activation energies of diffusion. Climbing-image nudged elastic bands (NEBs) ran towards the likeliest neighbouring minima. A saddle was sought at each hump, and any that converged was relaxed down both sides, until saddles, or NEBs with no hump, joined the two ends, or a few rounds had run. The lowest hops found are given, with each sort of end in turn. Rates are from harmonic transition-state theory with quantum modes and no thermal expansion, times Skodje and Truhlar's tunnelling factor for a parabolic barrier. A prefactor is one saddle's rate divided by exp(−barrier/kT), so it includes the zero-point energy, which the barrier leaves out. Every method's rate has r²SCAN's prefactor, in which any other mode within 15 cm⁻¹ of zero counts as 15. The modes are the whole cell's, at the lower cutoff. Structures and charges are r²SCAN's. In, Ga and Zn count as bonded to O within 2.65, 2.35 and 2.5 Å, and to H within 2.45, 2.2 and 2.25. A bond to O is broken or made if it passes that by 0.15 Å on both sides. Coordinates are in Å from the O, the vacant site, the H or the middle of two H.", "film's_making": "The film is modelled by 8 cubic, periodic and stoichiometric cells of 174 atoms, with no surface and no hydrogen of their own. A learned potential cooled each from a melt, at 10 K/ps from 1,900 to 700 K, at no pressure. r²SCAN relaxed the cells to zero pressure, though a cube keeps a shear stress of about 1 GPa, and aged them: it put a vacancy (neutral, and +2) or a proton at each O, or a hydride beside each metal atom, relaxed, undid that and relaxed again, and kept any form that was over 0.04 eV lower with no O–O or metal–metal bond. A wider search can still find lower ones. A sputtered or ALD film isn't made so, and its structure may differ.", "known_errors": "At 34 sites r²SCAN's search was repeated with twice the effort and another seed. Of their 50 lowest barriers, 37 stayed within 0.05 eV. The rest moved by a median of 24%, and three several-fold, mostly as the defect began in another form. At the full cutoff and with opposite finite differences, 12 hops' r²SCAN prefactors moved by 0.08 of a decade (root mean square; 20%), but the harmonic approximation itself wasn't tested. Converged again in cells eight times as large, in r²SCAN at the lower cutoff, 61 barriers moved by 0.10 eV (root mean square; 12% of their mean), and most where the defect rearranges the film widely. Nine more had saddles whose filled level lay over r²SCAN's conduction edge or within 0.3 eV of it, and at least four of those ionised. Even with their electrons kept at the defect, the nine fell by 25% on average (17% in HSE06 at those structures), and two by over 75%. At the same structures, 31 r²SCAN barriers differed in VASP by 0.05 eV (root mean square; 6%). Against the RPA at the same structures, 36 barriers of defects with H were on average 12% lower in r²SCAN, and 7 to 8% in HSE06 and DD-PBE0, while HISS's scattered by 12%. For 24 of bare vacancies, the root mean square difference was 5% in HSE06 and DD-PBE0, 10% in r²SCAN and 14% in HISS. ", "lab_check": "We found no measured barrier or rate that is known to be this defect's, so these values are unchecked. Models of films' anneals and transistors' drift that were built on like calculations have missed their tests against measurements.", "cell": {"atoms": "In12 Ga48 Zn12 O102", "side_Å": 12.89, "film's_density_g/cm³": 5.53}, "site": "cell 7, site 170 (Ga2Zn), an O that was chosen at random, apart from its cell's others", "charges": [{"charge": "+2", "start": {"vacant_O_site_in_the_perfect_film": {"its_metals_(and_how_many_O_each_has)": "Ga at 1.82 Å (4 O), Ga at 1.83 Å (4 O), Zn at 2.02 Å (5 O)", "Bader_charge_e": -1.3, "electron's_potential_energy_over_the_mean_at_O_eV": -0.06}}, "search": "12 relaxations at neighbouring places, 22 NEBs and 26 saddles", "hops": [{"hop": "the vacancy moves", "saddles_on_the_way": 2, "at_the_highest": "a rearrangement on the way", "film's_change": {"furthest_move": "O by 1.89 Å", "move_over_0.5_Å": "6 O, 3 Ga and 1 Zn", "bonds_broken": "3 Ga–O and 3 Zn–O", "bonds_made": "4 Ga–O and 1 Zn–O"}, "saddle": {"its_unstable_mode_moves_most": "Ga", "moving_O's_metals": "Ga at 1.85 Å (4 O), Zn at 1.95 Å (4 O), Zn at 2.19 Å (4 O)", "atoms_within_3.5_Å_of_the_moving_O_xyz": "O 0.00 0.00 0.00; Ga -1.15 1.44 0.14; Zn -0.81 -1.71 0.50; Zn 0.94 -0.86 -1.78; Ga 2.40 -0.30 0.81; O 0.00 -2.39 -1.15; O 2.66 -0.35 -0.95; O -0.62 2.28 1.81; O -2.88 0.88 0.21; O -0.82 2.61 -1.28; O 2.08 0.74 2.21; O 2.39 -2.07 1.40; In 1.47 2.66 1.72", "imaginary_wavenumber_cm⁻¹": 117}, "end": {"metals_about_the_emptied_site": "In2GaZn"}, "end_over_the_start_eV": {"r²SCAN": 0.27, "HSE06": 0.25, "DD-PBE0": 0.27, "HISS": 0.32, "HSE06, relaxed": 0.23}, "barrier_eV": {"r²SCAN": 0.62, "HSE06": 0.66, "DD-PBE0": 0.7, "HISS": 0.79, "HSE06, relaxed": 0.66}, "barrier's_range_across_methods": {"eV": 0.17, "percent_of_their_mean": 24}, "zero-point_change_eV": -0.03, "other_saddles_that_slow_it": [{"over_r²SCAN's_highest_eV": {"r²SCAN": -0.03, "HSE06": -0.04, "DD-PBE0": -0.05, "HISS": -0.07}, "imaginary_wavenumber_cm⁻¹": 96, "zero-point_change_eV": -0.03, "prefactor_THz": {"100 °C": 18.0, "250 °C": 16.0, "400 °C": 16.0}}], "rates": {"100 °C": {"prefactor_THz": 10.0, "log10_of_the_rate_per_second": {"r²SCAN": 4.5, "HSE06": 4.0, "DD-PBE0": 3.5, "HISS": 2.3, "HSE06, relaxed": 4.0}, "range_in_decades": 2.2}, "250 °C": {"prefactor_THz": 9.0, "log10_of_the_rate_per_second": {"r²SCAN": 6.8, "HSE06": 6.5, "DD-PBE0": 6.1, "HISS": 5.3, "HSE06, relaxed": 6.5}, "range_in_decades": 1.5}, "400 °C": {"prefactor_THz": 8.5, "log10_of_the_rate_per_second": {"r²SCAN": 8.1, "HSE06": 7.9, "DD-PBE0": 7.6, "HISS": 7.0, "HSE06, relaxed": 7.9}, "range_in_decades": 1.2}}, "notes": ["Its rates count the other saddle given too, while the barrier and the prefactor beside them are those of r²SCAN's highest alone. A height over it is from single points at both saddles, as the search left them, with spin tested only at a narrow gap. Relaxed HSE06 takes HSE06's."]}, {"hop": "the vacancy moves", "saddles_on_the_way": 2, "at_the_highest": "a rearrangement on the way", "film's_change": {"furthest_move": "O by 1.93 Å", "move_over_0.5_Å": "9 O, 5 Ga and 1 In", "bonds_broken": "1 In–O and 5 Ga–O", "bonds_made": "1 In–O, 6 Ga–O and 1 Zn–O"}, "saddle": {"its_unstable_mode_moves_most": "O", "moving_O's_metals": "Zn at 1.87 Å (4 O), In at 2.02 Å (5 O), In at 2.09 Å (6 O)", "atoms_within_3.5_Å_of_the_moving_O_xyz": "O 0.00 0.00 0.00; Zn -1.39 0.61 1.09; In 0.74 -0.62 -1.77; In 1.65 0.52 1.17; O 0.05 1.57 2.15; O 2.40 -1.23 -0.39; O -2.81 0.18 -0.43; O 2.33 1.75 -0.46; O -0.80 0.35 -2.83; O 0.01 -2.51 -2.00; Ga 1.14 2.87 -1.13; Ga -0.88 -3.14 -0.48; O 1.99 -1.21 2.38; Ga -2.44 -0.24 -2.28; O -2.39 -0.43 2.30", "imaginary_wavenumber_cm⁻¹": 104}, "end": {"metals_about_the_emptied_site": "Ga3Zn"}, "end_over_the_start_eV": {"r²SCAN": -0.23, "HSE06": -0.17, "DD-PBE0": -0.14, "HISS": -0.06}, "barrier_eV": {"r²SCAN": 1.09, "HSE06": 1.11, "DD-PBE0": 1.09, "HISS": 1.05, "HSE06, relaxed": 1.11}, "barrier's_range_across_methods": {"eV": 0.06, "percent_of_their_mean": 6}, "zero-point_change_eV": 0.01, "other_saddles_that_slow_it": [{"over_r²SCAN's_highest_eV": {"r²SCAN": -0.15, "HSE06": -0.07, "DD-PBE0": -0.02, "HISS": 0.11}, "imaginary_wavenumber_cm⁻¹": 154, "zero-point_change_eV": -0.04, "prefactor_THz": {"100 °C": 13.0, "250 °C": 11.0, "400 °C": 11.0}}], "rates": {"100 °C": {"prefactor_THz": 28.0, "log10_of_the_rate_per_second": {"r²SCAN": -1.3, "HSE06": -1.6, "DD-PBE0": -1.7, "HISS": -2.6, "HSE06, relaxed": -1.6}, "range_in_decades": 1.3}, "250 °C": {"prefactor_THz": 34.0, "log10_of_the_rate_per_second": {"r²SCAN": 2.9, "HSE06": 2.6, "DD-PBE0": 2.5, "HISS": 1.8, "HSE06, relaxed": 2.6}, "range_in_decades": 1.1}, "400 °C": {"prefactor_THz": 37.0, "log10_of_the_rate_per_second": {"r²SCAN": 5.3, "HSE06": 5.0, "DD-PBE0": 4.8, "HISS": 4.3, "HSE06, relaxed": 5.0}, "range_in_decades": 1.0}}, "notes": ["At the end, relaxing in HSE06 led to another structure, with a move of 1.0 Å, so that has no value.", "Its rates count the other saddle given too, while the barrier and the prefactor beside them are those of r²SCAN's highest alone. A height over it is from single points at both saddles, as the search left them, with spin tested only at a narrow gap. Relaxed HSE06 takes HSE06's."]}, {"hop": "the vacancy moves", "saddles_on_the_way": 2, "film's_change": {"furthest_move": "O by 2.30 Å", "move_over_0.5_Å": "21 O, 4 Zn, 10 Ga and 2 In", "bonds_broken": "4 In–O, 10 Ga–O and 4 Zn–O", "bonds_made": "3 In–O, 11 Ga–O and 4 Zn–O"}, "saddle": {"its_unstable_mode_moves_most": "O", "moving_O's_metals": "Ga at 1.86 Å (4 O), Zn at 1.94 Å (4 O), Zn at 1.94 Å (4 O)", "atoms_within_3.5_Å_of_the_moving_O_xyz": "O 0.00 0.00 0.00; Ga 0.26 -0.91 -1.60; Zn -1.85 0.30 0.53; Zn 1.22 -0.50 1.43; O -2.40 -1.39 -0.51; Ga -1.16 -2.67 0.39; O 0.00 -1.57 2.49; O -1.86 2.24 0.53; O 1.93 -0.43 -2.24; O 2.30 -1.85 0.44; O -0.14 -2.81 -1.22; O -0.88 -0.31 -2.93; Ga -0.34 3.07 0.98", "imaginary_wavenumber_cm⁻¹": 44}, "end": {"metals_about_the_emptied_site": "Ga2Zn2"}, "end_over_the_start_eV": {"r²SCAN": -1.14, "HSE06": -1.09, "DD-PBE0": -1.03, "HISS": -0.93, "HSE06, relaxed": -1.09}, "barrier_eV": {"r²SCAN": 1.1, "HSE06": 1.25, "DD-PBE0": 1.32, "HISS": 1.5, "HSE06, relaxed": 1.25}, "barrier's_range_across_methods": {"eV": 0.4, "percent_of_their_mean": 31}, "zero-point_change_eV": -0.09, "other_saddles_that_slow_it": [{"over_r²SCAN's_highest_eV": {"r²SCAN": -0.01, "HSE06": -0.14, "DD-PBE0": -0.23, "HISS": -0.45}, "imaginary_wavenumber_cm⁻¹": 104, "zero-point_change_eV": 0.01, "prefactor_THz": {"100 °C": 28.0, "250 °C": 34.0, "400 °C": 37.0}}], "rates": {"100 °C": {"prefactor_THz": 1500.0, "log10_of_the_rate_per_second": {"r²SCAN": -1.3, "HSE06": -1.9, "DD-PBE0": -2.7, "HISS": -5.0, "HSE06, relaxed": -1.9}, "range_in_decades": 3.7}, "250 °C": {"prefactor_THz": 1200.0, "log10_of_the_rate_per_second": {"r²SCAN": 3.0, "HSE06": 2.6, "DD-PBE0": 2.2, "HISS": 0.6, "HSE06, relaxed": 2.6}, "range_in_decades": 2.3}, "400 °C": {"prefactor_THz": 1000.0, "log10_of_the_rate_per_second": {"r²SCAN": 5.4, "HSE06": 5.1, "DD-PBE0": 4.9, "HISS": 3.8, "HSE06, relaxed": 5.1}, "range_in_decades": 1.6}}, "notes": ["Its prefactor is unusually large, as the modes are much softer at the saddle. The harmonic rate may be too high.", "Its rates count the other saddle given too, while the barrier and the prefactor beside them are those of r²SCAN's highest alone. A height over it is from single points at both saddles, as the search left them, with spin tested only at a narrow gap. Relaxed HSE06 takes HSE06's."]}]}, {"charge": "0", "start": {"vacant_O_site_in_the_perfect_film": {"its_metals_(and_how_many_O_each_has)": "Ga at 1.82 Å (4 O), Ga at 1.83 Å (4 O), Zn at 2.02 Å (5 O)", "Bader_charge_e": -1.3, "electron's_potential_energy_over_the_mean_at_O_eV": -0.06}, "trapped_electrons": {"of_the_highest_filled_level": "Ga with 3 O has 17% (and gains 0.64 e), Ga with 3 O has 15% (and gains 0.59 e)", "closest_of_those_metals": "Ga–Ga at 2.59 Å, against 3.23 in the perfect film"}}, "search": "13 relaxations at neighbouring places, 38 NEBs and 32 saddles", "ionising": "It can give electrons to the conduction band. In r²SCAN the lowest such way found has its top 1.93 eV over the start. That is only an upper bound, and has no rate, since the band lies well over its true edge at this k-point.", "hops": [{"hop": "the vacancy moves", "saddles_on_the_way": 3, "film's_change": {"furthest_move": "O by 2.68 Å", "move_over_0.5_Å": "2 O, 2 Zn and 1 Ga", "bonds_broken": "3 Ga–O and 1 Zn–O", "bonds_made": "1 In–O, 2 Ga–O and 2 Zn–O"}, "saddle": {"its_unstable_mode_moves_most": "O", "moving_O's_metals": "Ga at 1.97 Å (3 O), Ga at 1.98 Å (4 O), Zn at 1.99 Å (4 O), Ga at 2.31 Å (4 O)", "atoms_within_3.5_Å_of_the_moving_O_xyz": "O 0.00 0.00 0.00; Ga -0.49 -1.23 -1.45; Ga -0.74 1.65 0.81; Zn 0.51 -1.23 1.49; Ga 1.95 1.21 -0.20; O 1.09 -1.26 -2.38; O -2.56 1.32 0.54; O 1.53 1.65 -2.02; O 1.43 -2.64 0.42; O -0.90 3.06 -0.45; O 1.91 -0.51 2.63; O -0.85 -2.39 2.26; O 3.42 -0.04 -0.06; O -1.70 -0.95 -2.84", "imaginary_wavenumber_cm⁻¹": 252}, "end": {"trapped_electrons": {"of_the_highest_filled_level": "Ga with 2 O has 29% (and gains 0.90 e), Ga with 4 O has 10% (and gains 0.26 e)", "closest_of_those_metals": "Ga–Ga at 2.57 Å, against 2.77 in the perfect film"}, "metals_about_the_emptied_site": "Ga2Zn2"}, "end_over_the_start_eV": {"r²SCAN": 0.02, "HSE06": -0.04, "DD-PBE0": -0.03, "HISS": -0.05, "HSE06, relaxed": -0.09}, "barrier_eV": {"r²SCAN": 1.57, "HSE06": 1.81, "DD-PBE0": 2.03, "HISS": 2.45, "HSE06, relaxed": 1.8}, "barrier's_range_across_methods": {"eV": 0.88, "percent_of_their_mean": 46}, "zero-point_change_eV": -0.15, "rates": {"100 °C": {"prefactor_THz": 110000.0, "log10_of_the_rate_per_second": {"HSE06": -7.4, "DD-PBE0": -10.4, "HISS": -16.0, "HSE06, relaxed": -7.2}, "range_in_decades": 8.8}, "250 °C": {"prefactor_THz": 66000.0, "log10_of_the_rate_per_second": {"HSE06": -0.6, "DD-PBE0": -2.7, "HISS": -6.8, "HSE06, relaxed": -0.5}, "range_in_decades": 6.3}, "400 °C": {"prefactor_THz": 52000.0, "log10_of_the_rate_per_second": {"HSE06": 3.2, "DD-PBE0": 1.5, "HISS": -1.6, "HSE06, relaxed": 3.3}, "range_in_decades": 4.9}}, "notes": ["At the saddle, in r²SCAN, the highest filled level lies over the conduction edge or within 0.3 eV of it, so in a larger cell the band may take its electrons.", "Its prefactor is unusually large, as the modes are much softer at the saddle. The harmonic rate may be too high, or another of its saddles may limit it."]}]}], "note_on_the_runs": "A run of rough relaxations has up to four, with the time of all and the steps of the longest.", "run_times": ["rough r²SCAN relaxations of a search, in our DFT code, 7 runs (173 atoms): 34 to 501 s each on 8 vCPUs (AMD EPYC).", "rough r²SCAN bands, with their saddles and descents, in our DFT code, 60 runs (173 atoms): 93 to 3,047 s each on 8 vCPUs (AMD EPYC, Intel Xeon).", "r²SCAN saddle search and single point, in our DFT code, 5 runs (173 atoms): 202 to 450 s each on 8 vCPUs (AMD EPYC, Intel Xeon).", "single points in HSE06, DD-PBE0, HISS, with the search for lower states, in our DFT code, 8 runs (173 atoms): 40 to 192 s each on one H100.", "HSE06 saddle search and single point, in our DFT code, 4 runs (173 atoms): 31 to 35 s each on one H100.", "r²SCAN relaxation and single point, in our DFT code, 4 runs (173 atoms): 160 to 307 s each on 8 vCPUs (AMD EPYC, Intel Xeon).", "HSE06 relaxation and single point, in our DFT code, 4 runs (173 atoms): 24 to 26 s each on one H100.", "the whole cell's rough r²SCAN force constants, by finite differences, in our DFT code, 5 runs (173 atoms): 178 to 195 s each on one H100.", "the whole cell's rough r²SCAN force constants, by finite differences, in our DFT code, 3 runs (173 atoms): 14,598 to 17,800 s each on 4 vCPUs (AMD EPYC).", "single points in r²SCAN, HSE06, DD-PBE0, HISS, with the search for lower states, in our DFT code, 5 runs (173 atoms): 41 to 54 s each on one H100."]}